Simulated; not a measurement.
{"series": "Ordered monolayers: R = undec-10-enyl; bare rutile TiO₂(110); 5.23 molecules per nm²", "what_changes": "the head", "about": "These values are gathered from the members' own records, and the series may have further members that aren't given here. A pair of members is compared in the methods that have both. The methods disagree on it if two put it in opposite orders, each by more than any stated margin, and it's otherwise too close to tell if one is within that margin. Signs are counted likewise. A percentage is null where the mean size is within the margin. Agreement between methods doesn't show that they're right.", "quantities": [{"quantity": "the energy of the equation, per molecule, in eV", "methods_and_checks": ["Plane-wave PAW DFT in VASP 6.6.1, at 0 K with no vibrations. rev-vdW-DF2 relaxed the structures, and r²SCAN+rVV10, optB88-vdW and BEEF-vdW are single points on those. These calculations missed our marks against measured monolayers, as their changes of work function are off by 69 to 87%, mostly too negative, and their energies are unchecked. A second, harder search of 55 random layers found a packing over 0.1 eV lower for 3 of them, by up to 0.3 eV (16%). It moved their changes of work function, which depend strongly on the packing, by about 0.14 eV (12%) on average, and by up to 1.6 eV."], "members": [{"member": "R–COOH → RCOO* + H*", "note": "Not every molecule has a bond to the face, going by distances. Protons moved as it relaxed. In each cell the molecules have given 1 to the face, where by the equation they give 2. The values are of the relaxed structure.", "rev-vdW-DF2": -2.12, "r²SCAN+rVV10": -2.26, "optB88-vdW": -2.6, "BEEF-vdW": -1.57}, {"member": "R–PO(OH)₂ → RPO₃H* + H*", "note": "Not every molecule has a bond to the face, going by distances. Protons moved as it relaxed. In each cell the molecules have given 1 to the face, where by the equation they give 2. The values are of the relaxed structure.", "rev-vdW-DF2": -2.65, "r²SCAN+rVV10": -2.88, "optB88-vdW": -3.17, "BEEF-vdW": -1.86}, {"member": "R–SH → RS* + H*", "note": "Not every molecule has a bond to the face, going by distances. Protons moved as it relaxed. In each cell the molecules have given 1 to the face, where by the equation they give 2. The values are of the relaxed structure.", "rev-vdW-DF2": -1.41, "r²SCAN+rVV10": -1.49, "optB88-vdW": -1.85, "BEEF-vdW": -0.92}], "agreement": {"margin": 0.1, "all methods": {"on_each_member's_sign": {"agree": 3, "disagree": 0}, "on_each_pair's_order": {"agree": 3, "disagree": 0}}, "r²SCAN+rVV10 against rev-vdW-DF2": {"on_each_member's_sign": {"agree": 3, "disagree": 0}, "on_each_pair's_order": {"agree": 3, "disagree": 0}, "mean_difference": -0.15, "mean_absolute_difference_as_percent_of_the_mean_size": 7.3, "mean_absolute_difference_in_changes_between_members_as_percent_of_their_mean_size": 12.1}, "optB88-vdW against rev-vdW-DF2": {"on_each_member's_sign": {"agree": 3, "disagree": 0}, "on_each_pair's_order": {"agree": 3, "disagree": 0}, "mean_difference": -0.48, "mean_absolute_difference_as_percent_of_the_mean_size": 23.3, "mean_absolute_difference_in_changes_between_members_as_percent_of_their_mean_size": 6.5}, "BEEF-vdW against rev-vdW-DF2": {"on_each_member's_sign": {"agree": 3, "disagree": 0}, "on_each_pair's_order": {"agree": 3, "disagree": 0}, "mean_difference": 0.61, "mean_absolute_difference_as_percent_of_the_mean_size": 29.6, "mean_absolute_difference_in_changes_between_members_as_percent_of_their_mean_size": 24.2}}}, {"quantity": "the change of work function, in eV", "methods_and_checks": ["Plane-wave PAW DFT in VASP 6.6.1, at 0 K with no vibrations. rev-vdW-DF2 relaxed the structures, and r²SCAN+rVV10, optB88-vdW and BEEF-vdW are single points on those. These calculations missed our marks against measured monolayers, as their changes of work function are off by 69 to 87%, mostly too negative, and their energies are unchecked. A second, harder search of 55 random layers found a packing over 0.1 eV lower for 3 of them, by up to 0.3 eV (16%). It moved their changes of work function, which depend strongly on the packing, by about 0.14 eV (12%) on average, and by up to 1.6 eV."], "members": [{"member": "R–COOH → RCOO* + H*", "note": "Not every molecule has a bond to the face, going by distances. Protons moved as it relaxed. In each cell the molecules have given 1 to the face, where by the equation they give 2. The values are of the relaxed structure.", "rev-vdW-DF2": -1.55, "r²SCAN+rVV10": -1.57, "optB88-vdW": -1.55, "BEEF-vdW": -1.48}, {"member": "R–PO(OH)₂ → RPO₃H* + H*", "note": "Not every molecule has a bond to the face, going by distances. Protons moved as it relaxed. In each cell the molecules have given 1 to the face, where by the equation they give 2. The values are of the relaxed structure.", "rev-vdW-DF2": -1.16, "r²SCAN+rVV10": -1.14, "optB88-vdW": -1.16, "BEEF-vdW": -1.1}, {"member": "R–SH → RS* + H*", "note": "Not every molecule has a bond to the face, going by distances. Protons moved as it relaxed. In each cell the molecules have given 1 to the face, where by the equation they give 2. The values are of the relaxed structure.", "rev-vdW-DF2": -0.59, "r²SCAN+rVV10": -0.51, "optB88-vdW": -0.6, "BEEF-vdW": -0.53}], "agreement": {"margin": 0.3, "all methods": {"on_each_member's_sign": {"agree": 3, "disagree": 0}, "on_each_pair's_order": {"agree": 3, "disagree": 0}}, "r²SCAN+rVV10 against rev-vdW-DF2": {"on_each_member's_sign": {"agree": 3, "disagree": 0}, "on_each_pair's_order": {"agree": 3, "disagree": 0}, "mean_difference": 0.0267, "mean_absolute_difference_as_percent_of_the_mean_size": 3.6, "mean_absolute_difference_in_changes_between_members_as_percent_of_their_mean_size": 10.4}, "optB88-vdW against rev-vdW-DF2": {"on_each_member's_sign": {"agree": 3, "disagree": 0}, "on_each_pair's_order": {"agree": 3, "disagree": 0}, "mean_difference": -0.00333, "mean_absolute_difference_as_percent_of_the_mean_size": 0.3, "mean_absolute_difference_in_changes_between_members_as_percent_of_their_mean_size": 1.0}, "BEEF-vdW against rev-vdW-DF2": {"on_each_member's_sign": {"agree": 3, "disagree": 0}, "on_each_pair's_order": {"agree": 3, "disagree": 0}, "mean_difference": 0.0633, "mean_absolute_difference_as_percent_of_the_mean_size": 5.8, "mean_absolute_difference_in_changes_between_members_as_percent_of_their_mean_size": 1.0}}}]}